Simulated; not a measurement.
{"formula": "FrK3S2", "space_group": "Pmc2_1", "property": "band gap", "method": {"name": "HSE06, without phonons or spin–orbit coupling, but for the values that name the coupling", "program": "dft", "known_error": "In our tests on 150 semiconductors to which it gave 1 to 4 eV, HSE06 missed the measured gap by 0.3 eV on average, and was up to about 1 eV too narrow in ionic ones."}, "notes": ["The change that spin–orbit coupling makes to the gap is from HSE06 made self-consistent with it.", "Coordinates of k are in the reciprocal axes of the conventional cell.", "The remaining notes are on the crystal's structure and ground state.", "Nearly all the compounds of Fr from which the hull is built are copies of like elements' compounds, so a missing competing phase is likelier than usual."], "values": {"band_gap_eV": 3.09, "gap_type": "indirect", "valence_top_at": "zone-boundary point k = (0.5, 0, 0)", "conduction_bottom_at": "Γ", "least_direct_gap_eV": 3.16, "least_direct_gap_at": "Γ", "band_gap_with_spin_orbit_eV": 3.05, "least_direct_gap_with_spin_orbit_eV": 3.12}, "structure": {"cell": {"a": 5.043, "b": 9.419, "c": 8.272}, "sites": [["Fr", "2a", 0, 0.0702, 0], ["K", "2a", 0, 0.3293, 0.3762], ["K", "2b", 0.5, 0.1776, 0.6724], ["K", "2b", 0.5, 0.4322, 0.0489], ["S", "2a", 0, 0.366, 0.7526], ["S", "2b", 0.5, 0.1547, 0.2879]], "relaxed_in": "r²SCAN+rVV10", "starting_structure": "a guess, made by putting other elements into another crystal's structure, with its cell estimated from like compounds, by learned potentials and a fit to DFT's volumes"}, "ground_state": {"method": "r²SCAN+rVV10", "program": "dft", "energy_above_hull_meV_per_atom": 20, "band_gap_eV": 2.59, "band_gap_with_spin_orbit_eV": 2.56, "magnetic_order": "none"}, "run_times": {"this_property": ["HSE06 single point with band energies (12 atoms, 45 k-points, bands at 7 k-points): 42 s on 32 vCPUs (Intel Xeon).", "HSE06 single point (12 atoms, 8 k-points): 13 s on 16 vCPUs (Intel Xeon).", "HSE06+SOC single point (12 atoms, 8 k-points): 2.8 min on 32 vCPUs (Intel Xeon).", "Together these used 1.9 vCPU-hours."]}}